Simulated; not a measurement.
{"formula": "Ba4MgSbO8", "space_group": "Cmmm", "property": "orbital make-up of the electronic states", "method": {"name": "r²SCAN, with Löwdin's projections of the states", "program": "our DFT code", "known_error": "In our tests on 61 crystals, our DFT code and VASP agreed within 0.05 eV on a centre and 1 point on a share nine times in ten, but another choice of orbitals often changes a share by 10 to 60% of itself, and typically moves a centre by 0.1 eV, or by 0.3 for an early metal's d and 0.7 for a metal's p."}, "notes": ["Our DFT code projects the states on free atoms' orbitals, made orthogonal by Löwdin's method, and our own script averages over energy, so counts and shares are approximate.", "A shell's centre is the mean energy of the middle 80% of its filled states, over all its element's atoms, and its marks are the means around their 10% and 90% points. Its count includes its share of the bonds, so a formally empty shell has one too.", "What a shell has below the lowest energy that is counted, as in the 2s bands of N, O and F, is left out, so its count can be short.", "Energies are from the Fermi level, and states are counted down to −12 eV, or −17 for Ba 5p and Sb 5s. A shell may have gaps between its marks, so its centre is a mean and needn't be a level. Weight in a distant band can pull a mark far out, and the centre too.", "Densities of states are of both spins, and are converged to about 5%, except beside narrow peaks and in dips. Those at the Fermi level are averaged over about 0.1 eV, so beside a steep edge they take in its tail.", "The rest of the states lies in shells that aren't named, such as most elements' outer s, or in no orbital, as between the atoms. Most metals' empty p shells aren't projected on, so their neighbours' counts and shares take in part of that weight.", "The empty d shell of Ba is projected on for the shares, and not for the counts.", "The d shell of Ba is wide enough to take in part of the neighbours' states, so its weight at the Fermi level can be too high.", "These states are calculated without spin–orbit coupling, which would split Ba 5p and Sb 5p.", "The remaining notes are on the crystal's structure and ground state.", "r²SCAN can give a metal moments that are too large, or that the real one lacks, and can choose the wrong order."], "caution": "The crystal's structure or ground state is in some doubt; see the notes after the results.", "values": {"filled_shells": {"Ba 5p": {"electrons_per_atom": 5.9, "centre_eV": -10.59, "lower_mark_eV": -11.0, "upper_mark_eV": -9.8}, "Sb 5s": {"electrons_per_atom": 0.7, "centre_eV": -7.42, "lower_mark_eV": -7.9, "upper_mark_eV": -7.2}, "Sb 5p": {"electrons_per_atom": 1.1, "centre_eV": -4.1, "lower_mark_eV": -5.2, "upper_mark_eV": -3.1}, "O 2p": {"electrons_per_atom": 5.3, "centre_eV": -1.54, "lower_mark_eV": -4.2, "upper_mark_eV": -0.4}}, "states_at_the_fermi_level_per_eV_per_atom": 0.3, "mean_states_per_eV_per_atom_in_ranges_from_the_fermi_level": {"−1.5 to 0 eV": 1.14, "−0.3 to 0 eV": 0.5, "0 to 0.3 eV": 0.22, "0 to 1.5 eV": 0.048}, "shares_at_the_fermi_level_percent": {"O 2p": 90, "Ba 5d": 5, "the rest": 5}, "states_at_the_fermi_level_per_eV_per_atom_of_its_element": {"Ba 5d": 0.055, "Sb 5s": 0.0, "Sb 5p": 0.003, "O 2p": 0.47}}, "structure": {"cell": {"a": 5.746, "b": 13.477, "c": 5.794}, "sites": [["Ba", "4i", 0, 0.358, 0], ["Ba", "4j", 0, 0.1435, 0.5], ["Mg", "2a", 0, 0, 0], ["Sb", "2c", 0.5, 0, 0.5], ["O", "4i", 0, 0.1592, 0], ["O", "4j", 0, 0.3494, 0.5], ["O", "8o", 0.2559, 0, 0.257]], "relaxed_in": "r²SCAN", "starting_structure": "a guess, made by putting other elements into another crystal's structure, and relaxing or resizing it with learned potentials"}, "ground_state": {"method": "r²SCAN", "program": "our DFT code", "energy_above_hull_meV_per_atom": 0, "magnetic_order": "ferromagnetic", "kind_of_order_is_decided_in_this_method": false}, "notes_on_the_results": {"notes": ["Within 1.5 eV of the Fermi level the density of states, per eV and atom and averaged over about 0.1 eV, is highest (1.50) at the lower end of that range. Within 1.5 eV of the Fermi level it is lowest (0.000) at the upper end of that range.", "The remaining notes are on the crystal's structure and ground state.", "The magnetic order is undecided, since the lowest states are too close to rank with confidence.", "The ground state's Fermi level lies about 0.3 eV below a gap of about 3.7 eV, with 1 hole between them for every 14 atoms. The crystal's carriers and moments are those of holes in its anions' p bands. A functional without exact exchange spreads such holes too far, and so can a hybrid on the same symmetric structure. A real crystal would probably trap them, on single anions or in bonds between two, and not be a magnetic metal."]}, "run_times": {"this_property": ["Our DFT code, r²SCAN single point with density of states, 2 runs (14 atoms, 576 k-points, 25×25×25 k-mesh for the density of states, spin-polarised): 9.0 to 12 min each on 16 vCPUs (Intel Xeon).", "Of these, the runs added for the analysis of the shells (methods run: r²SCAN) used 2.4 vCPU-hours.", "Of these, the runs added for the analysis of the Fermi level (methods run: r²SCAN) used 3.2 vCPU-hours.", "A calculation may also rest on runs that weren't added for it."]}}